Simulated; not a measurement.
{"title": "A radical breaks one of a surface atom's bonds (the etchant: F; the surface: Ge(111), with one Cl on each top Ge atom; the site: 1; the bond: to *Ge (a back bond); the atom's end groups: Cl₂; the atom's bonds to the solid: 2; the atom that the radical attacks: the reacting one; the earlier steps: 1 × Cl₂)", "sort": "a radical breaks one of a surface atom's bonds", "series": [{"series": "A radical breaks one of a surface atom's bonds (the surface: Ge(111), with one Cl on each top Ge atom; the site: 1; the bond: to *Ge (a back bond); the atom's end groups: Cl₂; the atom's bonds to the solid: 2; the atom that the radical attacks: the reacting one; the earlier steps: 1 × Cl₂)", "what_changes": "the etchant", "here": "F"}, {"series": "A radical breaks one of a surface atom's bonds (the etchant: F; the atom's end groups: Cl₂; the atom's bonds to the solid: 2; the atom that the radical attacks: the reacting one; the earlier steps: 1 × Cl₂; the kind of bond: one to the solid)", "what_changes": "the surface and its site", "here": "Ge(111), with one Cl on each top Ge atom; site 1; (*Ge)₂GeCl₂; bond to *Ge (a back bond)"}, {"series": "A radical breaks one of a surface atom's bonds (the etchant: F; the surface: Ge(111), with one Cl on each top Ge atom; the site: 1; the atom's end groups at first: Cl; the atom that the radical attacks: the reacting one; the kind of bond: one to the solid; the earlier steps' gas: Cl₂)", "what_changes": "the number of earlier steps on that atom", "here": "1, (*Ge)₂GeCl₂, bond to *Ge (a back bond)"}], "method": "The structures were to be converged with r²SCAN+rVV10 on a slab, in VASP 6.6.1, after any search for them with a learned potential.", "no_result": "The step wasn't searched, since the product of the earlier step (*Ge)₃GeCl + Cl₂(g) → (*Ge)₂GeCl₂ + *GeCl rearranged as it relaxed. ", "run_times": ["search for the lowest product with the learned potential PET-MAD and D3(BJ), 2 runs (74 atoms): 146 to 194 s each on 16 vCPUs (Intel Xeon).", "r²SCAN+rVV10 relaxation in VASP, with the learned potential PET-MAD choosing the steps, 3 runs (72 to 74 atoms): 608 to 1,222 s each on 16 vCPUs (AMD EPYC, Intel Xeon).", "r²SCAN+rVV10 single point in VASP, after a rough start in RPBE, 3 runs (72 to 74 atoms): 305 to 633 s each on 32 vCPUs (AMD EPYC).", "r²SCAN+rVV10 relaxation of a molecule in VASP, with the learned potential PET-MAD choosing the steps (2 atoms): 92 s on 8 vCPUs (AMD EPYC).", "r²SCAN+rVV10 single point of a molecule in VASP, after a rough start in RPBE (2 atoms): 130 s on 8 vCPUs (AMD EPYC)."]}